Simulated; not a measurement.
{"material": "I4/mmm Ba₄Sb₂O(001) on P6₃mc ZnO(10-10)", "family": "junctions of semiconductors and insulators", "design": {"substrate": "ZnO", "film": "Ba4Sb2O", "fit": 1}, "method": "One abrupt interface between two stoichiometric slabs in vacuum, at 0 K, with the film strained to the substrate. Indices are on the axes of each space group's standard setting. Each crystal was relaxed beforehand in r²SCAN+rVV10 in VASP. The learned potential PET-MAD ranked its faces and endings, and with D3 chose the arrangement, and but for magnetic metals and some other magnets set the film's thinning and inner displacements and each slab's far face, which DFT holds as they are. r²SCAN+rVV10 in our DFT code (PAW, 480 eV, dipole correction) relaxed up to 6 Å on each side of the interface, and the same atoms of each slab alone, for up to three pairs of endings. The values are those of the pair with the highest work of separation less the cost of its two cuts, which is the potential's less what the bare slabs gain in DFT. Band edges are those of the unstrained bulk crystals in HSE06, plus any spin–orbit shift from r²SCAN in VASP, lined up by the atoms' potentials in each slab's middle, and followed to the interface along any field there.", "check_against_measurements": {"summary": "The valence offsets were compared with published measurements on 103 pairs, whatever face was measured, and the conduction offsets on 40, many of them derived from measured gaps. They were 0.91 and 0.93 eV off (root mean square). Half of the valence offsets were within 0.38 eV, but 19 missed by over 1 eV, and the worst by 3.9 eV. Sorted afterwards, those with a face that is said to be made neutral by a partly filled plane, or with a warning of a field, did no better than predicting no change, and those with a gap of over 6 eV were about 1.2 eV off. The work and the dipole are unchecked. About a fifth of the library was added after this comparison: most of its magnets, ordered alloys and semimetals, every crystal of over 24 atoms, and those with Pr, Nd or a noble gas.", "properties": {"valence offset": {"bar": "missed, with a mean error in a change of 0.92 eV, against a bar of 0.35 and 1.76 for predicting no change", "least_change_taken_as_resolved": "0.95 eV"}, "conduction offset": {"bar": "missed, with a mean error in a change of 0.70 eV, against a bar of 0.35 and 1.42 for predicting no change", "least_change_taken_as_resolved": "0.95 eV"}}}, "known_limit": "Our DFT code often warns that a k-mesh, which is shifted off Γ, lacks the crystal's symmetry. For 107 bulk crystals with that warning, the HSE06 gaps were within 0.1 eV of VASP's. Its effect on the slabs is untested.", "warnings": ["Nothing tests how far the two crystals would react in time, or whether this interface could be grown. Other faces, endings or oxygen contents can give very different values."], "caution": "Some of these results are doubtful; see the notes after them.", "substrate": {"formula": "ZnO", "space_group": "P6_3mc", "lattice_lengths_A": [3.232, 3.232, 5.202], "face": "(10-10)", "cells_in_the_ending": 1, "outer_planes_before_relaxing": "ZnO, ZnO at 0.9 Å, ZnO at 2.8 Å", "on_the_relaxed_bare_face": "each element's outermost atom lies at a depth of 0.0 Å for O and 0.3 Å for Zn", "hse06_gap_eV": 2.52, "r2scan_rvv10_gap_without_spin_orbit_coupling_eV": 1.19, "spin_orbit_coupling_included": true, "bare_ionisation_energy_eV": 7.07, "bare_electron_affinity_eV": 4.55}, "film": {"formula": "Ba4Sb2O", "space_group": "I4/mmm", "lattice_lengths_A": [5.251, 5.251, 18.231], "face": "(001)", "cells_in_the_ending": 1, "outer_planes_before_relaxing": "Ba, Sb at 0.6 Å", "on_the_relaxed_bare_face": "each element's outermost atom lies at a depth of 0.0 Å for Ba, 0.5 Å for Sb and 2.6 Å for O", "note": "The lattice lengths are the unstrained crystal's, and the bare levels the strained film's.", "hse06_gap_eV": 0.96, "r2scan_rvv10_gap_without_spin_orbit_coupling_eV": 0.91, "spin_orbit_coupling_included": true, "bare_ionisation_energy_eV": 3.51, "bare_electron_affinity_eV": 2.55}, "fit": "3 cells of Ba₄Sb₂O(001) on 5 of ZnO(10-10), with [010] along [0001], in 84.1 Å² and 223 atoms; the film is strained by +2.6% and −0.9% in the plane and −0.3% along its normal", "values": {"valence_offset_eV": 2.26, "conduction_offset_eV": 0.69, "work_of_separation_J_per_m2": 1.54, "shortest_distance_across_A": 2.44, "interface_dipole_eV": -1.31, "alignment": "staggered (type II), with the lower conduction edge in ZnO and the higher valence edge in Ba₄Sb₂O"}, "standard_errors": {"valence_offset_eV": 0.2, "conduction_offset_eV": 0.2, "interface_dipole_eV": 0.2}, "definitions": {"valence_offset_eV": "The film's valence edge less the substrate's.", "conduction_offset_eV": "The film's conduction edge less the substrate's.", "work_of_separation_J_per_m2": "The energy to part the interface into two relaxed slabs, with the film still strained.", "shortest_distance_across_A": "The shortest distance between an atom of the substrate and one of the film.", "interface_dipole_eV": "How far joining raises the film's levels against the substrate's, from where a common vacuum level puts them.", "standard_errors": "Rough allowances for tied endings, a field in a slab, charge in r²SCAN's bands or a semimetal's gap on the k-mesh. They aren't statistical, and leave out the method's own error."}, "search": ["the learned potential PET-MAD, with D3's dispersion, relaxed 32 placings, and has a work of separation of 1.54 J/m² for this one", "ZnO ends, before relaxing and in one cell of its face, in ZnO, ZnO at 0.9 Å, ZnO at 2.8 Å", "Ba₄Sb₂O ends, before relaxing and in one cell of its face, in Ba, Sb at 0.6 Å"], "other_endings": [], "bonding": "shortest distance across 2.44 Å (Ba–O, the film's atom first); contacts within 1.17 times their covalent radii and 0.7 Å of both atoms' shortest: Ba–O 5.9 per nm² at 2.44–2.68 Å, Sb–Zn 4.8 per nm² at 2.68–2.86 Å, Ba–Zn 2.4 per nm² at 3.06 Å", "structure": {"cell_A": [[0.0, 5.202, 0.0], [-16.16, 0.0, 0.0], [0.0, 0.0, 60.48]], "symbols": "Zn O Zn O Zn O Zn O Zn O Zn O Zn O Zn O Zn O Zn O Zn O Zn O Zn O Zn O Zn O Zn O Zn O Zn O Zn O Zn O Zn O Zn O Zn O Zn O Zn O Zn O Zn O Zn O Zn O Zn O Zn O Zn O Zn O Zn O Zn O Zn O Zn O Zn O Zn O Zn O Zn O Zn O Zn O Zn O Zn O Zn O Zn O Zn O Zn O Zn O Zn O Zn O Zn O Zn O Zn O Zn O Zn O Zn O Zn O Zn O Zn O Zn O Zn O Zn O Zn O Zn O Zn O Zn O Zn O Zn O Zn O Zn O Zn O Zn O Zn O Zn O Zn O Zn O Zn O Zn O Ba Sb Ba Ba O Sb Ba Ba Sb Ba Ba O Sb Ba Ba Sb Ba Ba O Sb Ba Ba Sb Ba Ba O Sb Ba Ba Sb Ba Ba O Sb Ba Ba Sb Ba Ba O Sb Ba Ba Sb Ba Ba O Sb Ba Ba Sb Ba Ba O Sb Ba Ba Sb Ba Ba O Sb Ba", "substrate_atoms": 160, "positions_from_the_learned_potential_A": [[-11.32, 5.03, 7.1], [-11.32, 3.22, 6.78], [-9.7, 2.61, 7.58], [-9.7, 0.64, 7.71], [-9.7, 5.19, 9.61], [-9.7, 3.23, 9.54], [-11.31, 2.62, 10.46], [-11.31, 0.64, 10.49], [-11.31, 0.0, 12.34], [-11.31, 3.23, 12.34], [-9.7, 2.6, 13.28], [-9.7, 0.63, 13.28], [-9.7, 0.0, 15.14], [-9.7, 3.23, 15.14], [-11.31, 2.6, 16.07], [-11.31, 0.63, 16.07], [-11.31, 0.0, 17.94], [-11.31, 3.23, 17.94], [-9.7, 2.6, 18.87], [-9.7, 0.63, 18.87], [-9.7, 0.0, 20.74], [-9.7, 3.23, 20.74], [-11.31, 2.6, 21.67], [-11.31, 0.63, 21.67], [-11.31, 5.19, 23.5], [-11.26, 3.21, 23.56], [-12.88, 2.56, 24.4], [-12.92, 0.59, 24.46], [-9.68, 5.14, 26.16], [-9.66, 3.18, 26.52], [-11.34, 2.52, 27.46], [-11.21, 0.56, 27.24], [-8.09, 5.03, 7.1], [-8.08, 3.22, 6.78], [-6.47, 2.61, 7.58], [-6.47, 0.64, 7.71], [-6.47, 5.19, 9.61], [-6.47, 3.23, 9.54], [-8.08, 2.62, 10.46], [-8.08, 0.64, 10.49], [-8.08, 0.0, 12.34], [-8.08, 3.23, 12.34], [-6.46, 2.6, 13.28], [-6.46, 0.63, 13.28], [-6.46, 0.0, 15.14], [-6.46, 3.23, 15.14], [-8.08, 2.6, 16.07], [-8.08, 0.63, 16.07], [-8.08, 0.0, 17.94], [-8.08, 3.23, 17.94], [-6.46, 2.6, 18.87], [-6.46, 0.63, 18.87], [-6.46, 0.0, 20.74], [-6.46, 3.23, 20.74], [-8.08, 2.6, 21.67], [-8.08, 0.63, 21.67], [-8.05, 5.19, 23.51], [-8.1, 3.21, 23.56], [-9.67, 2.6, 24.57], [-9.69, 0.63, 24.38], [-6.47, 5.2, 26.37], [-6.46, 3.23, 26.26], [-7.95, 2.54, 27.34], [-8.13, 0.6, 27.17], [-4.86, 5.03, 7.1], [-4.85, 3.22, 6.78], [-3.23, 2.61, 7.58], [-3.24, 0.64, 7.71], [-3.23, 5.19, 9.61], [-3.23, 3.23, 9.54], [-4.85, 2.62, 10.46], [-4.85, 0.64, 10.49], [-4.85, 0.0, 12.34], [-4.85, 3.23, 12.34], [-3.23, 2.6, 13.28], [-3.23, 0.63, 13.28], [-3.23, 0.0, 15.14], [-3.23, 3.23, 15.14], [-4.85, 2.6, 16.07], [-4.85, 0.63, 16.07], [-4.85, 0.0, 17.94], [-4.85, 3.23, 17.94], [-3.23, 2.6, 18.87], [-3.23, 0.63, 18.87], [-3.23, 0.0, 20.74], [-3.23, 3.23, 20.74], [-4.85, 2.6, 21.67], [-4.85, 0.63, 21.67], [-4.88, 5.19, 23.51], [-4.82, 3.21, 23.56], [-6.46, 2.57, 24.42], [-6.47, 0.6, 24.47], [-3.24, 5.14, 26.16], [-3.26, 3.17, 26.52], [-4.98, 2.55, 27.34], [-4.8, 0.6, 27.17], [-1.62, 5.03, 7.1], [-1.62, 3.22, 6.78], [-0.0, 2.61, 7.58], [-0.01, 0.64, 7.71], [-0.0, 5.19, 9.61], [-0.0, 3.23, 9.54], [-1.62, 2.62, 10.46], [-1.62, 0.64, 10.49], [-1.62, 0.0, 12.34], [-1.62, 3.23, 12.34], [-0.0, 2.6, 13.28], [-0.0, 0.63, 13.28], [-0.0, 0.0, 15.14], [-0.0, 3.23, 15.14], [-1.62, 2.6, 16.07], [-1.62, 0.63, 16.07], [-1.62, 0.0, 17.94], [-1.62, 3.23, 17.94], [-0.0, 2.6, 18.87], [-0.0, 0.63, 18.87], [-0.0, 0.0, 20.74], [-0.0, 3.23, 20.74], [-1.62, 2.6, 21.67], [-1.62, 0.63, 21.67], [-1.62, 5.18, 23.5], [-1.66, 3.21, 23.56], [-3.26, 2.6, 24.57], [-3.24, 0.63, 24.38], [-0.12, 5.17, 26.32], [-0.07, 3.18, 26.32], [-1.59, 2.52, 27.46], [-1.72, 0.55, 27.24], [-14.55, 5.03, 7.1], [-14.55, 3.22, 6.78], [-12.93, 2.61, 7.58], [-12.94, 0.64, 7.71], [-12.93, 5.19, 9.61], [-12.93, 3.23, 9.54], [-14.55, 2.62, 10.46], [-14.55, 0.64, 10.49], [-14.54, 0.0, 12.34], [-14.54, 3.23, 12.34], [-12.93, 2.6, 13.28], [-12.93, 0.63, 13.28], [-12.93, 0.0, 15.14], [-12.93, 3.23, 15.14], [-14.54, 2.6, 16.07], [-14.54, 0.63, 16.07], [-14.54, 0.0, 17.94], [-14.54, 3.23, 17.94], [-12.93, 2.6, 18.87], [-12.93, 0.63, 18.87], [-12.93, 0.0, 20.74], [-12.93, 3.23, 20.74], [-14.54, 2.6, 21.67], [-14.54, 0.63, 21.67], [-14.54, 5.19, 23.53], [-14.54, 3.2, 23.57], [-0.05, 2.56, 24.41], [-0.01, 0.59, 24.46], [-12.81, 5.17, 26.33], [-12.86, 3.18, 26.32], [-14.54, 2.45, 26.76], [-14.55, 0.57, 27.1], [-14.56, 0.17, 53.7], [-1.09, 2.77, 53.14], [-3.79, 2.77, 50.72], [-1.09, 0.17, 50.76], [-3.79, 0.17, 51.08], [-1.1, 2.77, 48.12], [-3.79, 0.17, 47.52], [-1.1, 2.77, 44.63], [-14.56, 0.17, 44.03], [-1.09, 0.17, 41.53], [-3.79, 2.77, 41.53], [-1.1, 2.77, 41.53], [-3.79, 0.17, 39.04], [-1.1, 2.77, 38.44], [-14.56, 0.17, 35.54], [-1.1, 2.77, 34.94], [-3.84, 2.77, 32.42], [-1.12, 0.17, 32.59], [-3.79, 0.17, 32.76], [-1.03, 2.78, 30.07], [-3.45, 0.13, 29.21], [-9.17, 0.17, 53.7], [-11.87, 2.77, 53.14], [-14.56, 2.77, 50.72], [-11.86, 0.17, 50.76], [-14.56, 0.17, 51.08], [-11.87, 2.77, 48.12], [-14.56, 0.17, 47.52], [-11.87, 2.77, 44.63], [-9.18, 0.17, 44.03], [-11.87, 0.17, 41.53], [-14.56, 2.77, 41.53], [-11.87, 2.77, 41.53], [-14.56, 0.17, 39.04], [-11.87, 2.77, 38.44], [-9.18, 0.17, 35.54], [-11.87, 2.77, 34.94], [-14.56, 2.77, 32.52], [-11.85, 0.17, 32.58], [-14.56, 0.17, 32.74], [-11.95, 2.78, 30.06], [-14.58, 0.12, 29.49], [-3.79, 0.17, 53.7], [-6.48, 2.77, 53.14], [-9.17, 2.77, 50.72], [-6.48, 0.17, 50.76], [-9.17, 0.17, 51.08], [-6.48, 2.77, 48.12], [-9.18, 0.17, 47.52], [-6.48, 2.77, 44.63], [-3.79, 0.17, 44.03], [-6.48, 0.17, 41.53], [-9.18, 2.77, 41.53], [-6.48, 2.77, 41.53], [-9.18, 0.17, 39.04], [-6.48, 2.77, 38.44], [-3.79, 0.17, 35.54], [-6.48, 2.77, 34.94], [-9.13, 2.77, 32.42], [-6.49, 0.17, 32.45], [-9.17, 0.17, 32.75], [-6.47, 2.81, 29.76], [-9.49, 0.13, 29.21]], "relaxed_positions_A": [[-11.32, 5.03, 7.1], [-11.32, 3.22, 6.78], [-9.7, 2.61, 7.58], [-9.7, 0.64, 7.71], [-9.7, 5.19, 9.61], [-9.7, 3.23, 9.54], [-11.31, 2.62, 10.46], [-11.31, 0.64, 10.49], [-11.31, 0.0, 12.34], [-11.31, 3.23, 12.34], [-9.7, 2.6, 13.28], [-9.7, 0.63, 13.28], [-9.7, 0.0, 15.14], [-9.7, 3.23, 15.14], [-11.31, 2.6, 16.07], [-11.31, 0.63, 16.07], [-11.31, 0.0, 17.94], [-11.31, 3.23, 17.94], [-9.7, 2.6, 18.87], [-9.7, 0.63, 18.87], [-9.7, 0.0, 20.74], [-9.7, 3.23, 20.74], [-11.31, 2.6, 21.67], [-11.31, 0.63, 21.67], [-11.32, 5.19, 23.51], [-11.26, 3.21, 23.55], [-12.88, 2.57, 24.42], [-12.92, 0.6, 24.46], [-9.69, 5.15, 26.16], [-9.66, 3.18, 26.5], [-11.34, 2.52, 27.45], [-11.2, 0.57, 27.23], [-8.09, 5.03, 7.1], [-8.08, 3.22, 6.78], [-6.47, 2.61, 7.58], [-6.47, 0.64, 7.71], [-6.47, 5.19, 9.61], [-6.47, 3.23, 9.54], [-8.08, 2.62, 10.46], [-8.08, 0.64, 10.49], [-8.08, 0.0, 12.34], [-8.08, 3.23, 12.34], [-6.46, 2.6, 13.28], [-6.46, 0.63, 13.28], [-6.46, 0.0, 15.14], [-6.46, 3.23, 15.14], [-8.08, 2.6, 16.07], [-8.08, 0.63, 16.07], [-8.08, 0.0, 17.94], [-8.08, 3.23, 17.94], [-6.46, 2.6, 18.87], [-6.46, 0.63, 18.87], [-6.46, 0.0, 20.74], [-6.46, 3.23, 20.74], [-8.08, 2.6, 21.67], [-8.08, 0.63, 21.67], [-8.05, 5.18, 23.52], [-8.1, 3.21, 23.55], [-9.67, 2.6, 24.58], [-9.69, 0.64, 24.37], [-6.47, 5.2, 26.39], [-6.47, 3.23, 26.25], [-7.94, 2.55, 27.35], [-8.14, 0.61, 27.16], [-4.86, 5.03, 7.1], [-4.85, 3.22, 6.78], [-3.23, 2.61, 7.58], [-3.24, 0.64, 7.71], [-3.23, 5.19, 9.61], [-3.23, 3.23, 9.54], [-4.85, 2.62, 10.46], [-4.85, 0.64, 10.49], [-4.85, 0.0, 12.34], [-4.85, 3.23, 12.34], [-3.23, 2.6, 13.28], [-3.23, 0.63, 13.28], [-3.23, 0.0, 15.14], [-3.23, 3.23, 15.14], [-4.85, 2.6, 16.07], [-4.85, 0.63, 16.07], [-4.85, 0.0, 17.94], [-4.85, 3.23, 17.94], [-3.23, 2.6, 18.87], [-3.23, 0.63, 18.87], [-3.23, 0.0, 20.74], [-3.23, 3.23, 20.74], [-4.85, 2.6, 21.67], [-4.85, 0.63, 21.67], [-4.88, 5.18, 23.52], [-4.82, 3.21, 23.55], [-6.46, 2.57, 24.43], [-6.46, 0.61, 24.46], [-3.24, 5.15, 26.16], [-3.27, 3.18, 26.5], [-4.99, 2.55, 27.34], [-4.8, 0.61, 27.16], [-1.62, 5.03, 7.1], [-1.62, 3.22, 6.78], [-0.0, 2.61, 7.58], [-0.01, 0.64, 7.71], [-0.0, 5.19, 9.61], [-0.0, 3.23, 9.54], [-1.62, 2.62, 10.46], [-1.62, 0.64, 10.49], [-1.62, 0.0, 12.34], [-1.62, 3.23, 12.34], [0.0, 2.6, 13.28], [0.0, 0.63, 13.28], [0.0, 0.0, 15.14], [0.0, 3.23, 15.14], [-1.62, 2.6, 16.07], [-1.62, 0.63, 16.07], [-1.62, 0.0, 17.94], [-1.62, 3.23, 17.94], [0.0, 2.6, 18.87], [0.0, 0.63, 18.87], [0.0, 0.0, 20.74], [0.0, 3.23, 20.74], [-1.62, 2.6, 21.67], [-1.62, 0.63, 21.67], [-1.61, 5.18, 23.51], [-1.67, 3.21, 23.55], [-3.26, 2.6, 24.58], [-3.24, 0.64, 24.37], [-0.12, 5.17, 26.34], [-0.06, 3.19, 26.32], [-1.59, 2.52, 27.46], [-1.72, 0.57, 27.23], [-14.55, 5.03, 7.1], [-14.55, 3.22, 6.78], [-12.93, 2.61, 7.58], [-12.94, 0.64, 7.71], [-12.93, 5.19, 9.61], [-12.93, 3.23, 9.54], [-14.55, 2.62, 10.46], [-14.55, 0.64, 10.49], [-14.54, 0.0, 12.34], [-14.54, 3.23, 12.34], [-12.93, 2.6, 13.28], [-12.93, 0.63, 13.28], [-12.93, 0.0, 15.14], [-12.93, 3.23, 15.14], [-14.54, 2.6, 16.07], [-14.54, 0.63, 16.07], [-14.54, 0.0, 17.94], [-14.54, 3.23, 17.94], [-12.93, 2.6, 18.87], [-12.93, 0.63, 18.87], [-12.93, 0.0, 20.74], [-12.93, 3.23, 20.74], [-14.54, 2.6, 21.67], [-14.54, 0.63, 21.67], [-14.54, 5.19, 23.55], [-14.54, 3.2, 23.56], [-0.05, 2.57, 24.42], [-0.01, 0.6, 24.46], [-12.81, 5.17, 26.34], [-12.87, 3.19, 26.31], [-14.54, 2.46, 26.81], [-14.55, 0.58, 27.12], [-14.56, 0.17, 53.68], [-1.09, 2.77, 53.12], [-3.79, 2.77, 50.7], [-1.09, 0.17, 50.74], [-3.78, 0.17, 51.06], [-1.09, 2.77, 48.11], [-3.79, 0.17, 47.51], [-1.09, 2.77, 44.61], [-14.56, 0.17, 44.01], [-1.09, 0.17, 41.52], [-3.79, 2.77, 41.52], [-1.09, 2.77, 41.52], [-3.79, 0.17, 39.02], [-1.09, 2.77, 38.42], [-14.56, 0.17, 35.52], [-1.09, 2.77, 34.93], [-3.83, 2.77, 32.43], [-1.12, 0.17, 32.59], [-3.79, 0.17, 32.73], [-1.02, 2.77, 30.06], [-3.47, 0.12, 29.21], [-9.17, 0.17, 53.68], [-11.86, 2.77, 53.12], [-14.56, 2.77, 50.7], [-11.86, 0.17, 50.74], [-14.56, 0.17, 51.06], [-11.87, 2.77, 48.11], [-14.56, 0.17, 47.51], [-11.87, 2.77, 44.61], [-9.17, 0.17, 44.01], [-11.87, 0.17, 41.52], [-14.56, 2.77, 41.52], [-11.87, 2.77, 41.52], [-14.56, 0.17, 39.02], [-11.87, 2.77, 38.42], [-9.17, 0.17, 35.52], [-11.87, 2.77, 34.93], [-14.56, 2.77, 32.52], [-11.85, 0.17, 32.58], [-14.56, 0.17, 32.74], [-11.94, 2.78, 30.05], [-14.57, 0.11, 29.51], [-3.78, 0.17, 53.68], [-6.48, 2.77, 53.12], [-9.17, 2.77, 50.7], [-6.48, 0.17, 50.74], [-9.17, 0.17, 51.06], [-6.48, 2.77, 48.11], [-9.17, 0.17, 47.51], [-6.48, 2.77, 44.61], [-3.79, 0.17, 44.01], [-6.48, 0.17, 41.52], [-9.17, 2.77, 41.52], [-6.48, 2.77, 41.52], [-9.17, 0.17, 39.02], [-6.48, 2.77, 38.42], [-3.79, 0.17, 35.52], [-6.48, 2.77, 34.93], [-9.13, 2.77, 32.43], [-6.48, 0.18, 32.43], [-9.16, 0.17, 32.73], [-6.47, 2.82, 29.77], [-9.48, 0.12, 29.21]], "largest_force_eV_per_A": 0.04}, "notes_on_the_results": {"warnings": ["In r²SCAN's narrower gaps the two crystals' bands overlap, so charge that passes between them may make the offsets too small."]}, "run_times": ["structure search with the learned potential PET-MAD and D3 (223 atoms): 414 s on 16 vCPUs (AMD EPYC).", "r²SCAN+rVV10 potentials and edges of a bulk crystal in our DFT code, 2 runs (4 to 7 atoms): 4 to 7 s each on 16 vCPUs (AMD EPYC).", "HSE06 band edges of a bulk crystal in our DFT code, 2 runs (4 to 7 atoms): 7 to 13 s each on 16 vCPUs (AMD EPYC, Intel Xeon).", "r²SCAN+rVV10 relaxation of a slab in our DFT code, 3 runs (63 to 223 atoms): 92 to 719 s each on 16 vCPUs (AMD EPYC).", "r²SCAN+rVV10 single point of a slab in our DFT code, 3 runs (63 to 223 atoms): 53 to 381 s each on 16 vCPUs (AMD EPYC, Intel Xeon)."]}